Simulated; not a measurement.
{"title": "Diffusion of He through CsCl-type RuSi, as an interstitial", "series": ["He in silicides, between the sites", "Light impurities in CsCl-type RuSi, between the sites"], "method": "Plane-wave PAW DFT in VASP 6.6.1, in a neutral periodic cell of the ideal crystal, of fixed size, with no spin–orbit coupling. The supercells have no spin, though PBEsol tested the guest's main structures for a moment. The learned potentials PET-MAD-S 1.6 and PET-OMAD-S 1.0 proposed structures and shaped the optimiser's steps, and give none of the values. r²SCAN relaxed them with quicker settings: a coarse 2×2×2 k-mesh, a smearing of 0.2 eV, a cutoff of 400 eV, and softer PAW datasets, some with fewer semicore shells. Those also gave the guest's force constants, by central differences with the host held still. Its final energies are single points at 500 eV, with the recommended or harder datasets, on a 5×5×5 mesh in the coarse mesh's density (Harris's energy), extrapolated from a smearing of 0.1 eV to none. For those each structure was given any symmetry that it had within 0.1 Å, and stretched to those datasets' lattice, which was relaxed at 800 eV. r²SCAN+rVV10, PBEsol and RPBE gave single points at those structures on the coarse mesh, stretched to each one's own lattice (for r²SCAN+rVV10 only to first order, by the pressure), and take r²SCAN's correction for the mesh and its force constants. Each relaxed its own gases and elements.", "search": "Between them the potentials found 11 forms and tried 63 paths. r²SCAN's runs on those that could matter numbered 10 for single points, 3 for relaxations and 3 for searches for saddles. Each new saddle that converged was followed down to its ends. Twenty random cases were searched again, harder and from another seed but with the same potentials. They gave no path that was over 0.02 eV (1%) lower. The guest may push out a host atom that stays near, but the crystal has no other defect. In a real film, grain boundaries are often much faster than the lattice.", "definitions": "A migration barrier is the highest saddle of the lowest path found on which the guest can travel without end in those directions, over its lowest form. Directions are on the conventional cell's three axes. The diffusivity is a lone interstitial's, from harmonic transition-state theory for each hop found, summed over the crystal's network of them. It counts only the guest's own vibrations, and leaves out the host's, tunnelling, recrossing, expansion, melting and changes of phase. The theory fails where a barrier is under a few kT, and an error of 0.1 eV is 0.75 decades at 400 °C. The activation energy and D₀ are those of the tangent to ln D against 1/kT. The permeability is the interstitials' steady flux times a film's thickness, with 1 bar of each named gas on one side and no guest on the other. It assumes a dilute solution, surfaces in equilibrium with the gases, and that no compound of the guest forms, so under a reactive gas it's only a coefficient, to be scaled down to the guest's real activity. A relaxation volume is the defect's swelling of the crystal at a fixed shape: the rise in the cell's pressure times its volume, over the bulk modulus for an even scaling of the perfect crystal. A free crystal's can differ much where the crystal is anisotropic or its atoms shift under pressure, and a small one even in sign. The strain energy is roughly what the even swelling would release, and hasn't been taken off.", "known_errors": "We found no sound measurement for this sort of guest and host, so these values are unchecked. In tests, a still finer mesh moved barriers by up to 0.04 eV (3%) in eight cases, harder datasets at 600 eV by up to 0.01 eV (1%) in six, and a self-consistent density by as much in five. The fine mesh's own correction can be 0.2 eV (about 10%), so the path that the coarse one chose may not be quite the lowest. The cell's size wasn't tested. Relaxation volumes come from the coarse mesh, and were up to 12% off for five interstitials, and probably about 20% for copper's vacancy, though one doubtful test gave 50%. A hop that seemed to lie well under the highest had only one single point, which can miss its top.", "host": {"name": "CsCl-type RuSi", "structure": "CsCl type", "space_group": "Pm-3m (221)", "r²SCAN lattice constants, Å": [2.916, 2.916, 2.916], "r²SCAN bulk modulus, under a uniform stretch with no relaxation, GPa": 280, "supercell": "108 sites, about 12 Å or more from their images", "formation energy, eV per atom": {"r²SCAN": -0.64, "r²SCAN+rVV10": -0.66, "PBEsol": -0.72, "RPBE": -0.61}, "r²SCAN mean Bader charges, e": {"Ru": -0.78, "Si": 0.78}}, "traps": "In r²SCAN, the Ru vacancy binds this guest by 4.33 eV. In r²SCAN, the Si vacancy binds this guest by 4.53 eV. With vacancies in equilibrium, r²SCAN has at most about 10^-32 of the guests as interstitials at 400 °C. So a measured diffusivity would be that much lower, unless the guest moves faster with vacancies, which wasn't calculated. Such traps lower the effective diffusivity, but not the steady permeation by interstitials.", "values": {"migration barrier in all three dimensions, eV": {"static": {"r²SCAN": 0.62, "r²SCAN+rVV10": 0.63, "PBEsol": 0.49, "RPBE": 0.42}, "with zero-point energies": {"r²SCAN": 0.56, "r²SCAN+rVV10": 0.58, "PBEsol": 0.43, "RPBE": 0.36}}, "agreement": "r²SCAN, r²SCAN+rVV10, PBEsol and RPBE put the lowest static barrier from 0.42 to 0.63 eV, a spread of 34% of r²SCAN's value. Only r²SCAN is at its own minimum and saddle, which may explain part of that.", "diffusivity": {"log₁₀ D, with D in m²/s": {"100 °C": {"r²SCAN": -14.4, "r²SCAN+rVV10": -14.7, "PBEsol": -12.7, "RPBE": -11.8}, "400 °C": {"r²SCAN": -10.9, "r²SCAN+rVV10": -11.0, "PBEsol": -9.9, "RPBE": -9.4}, "800 °C": {"r²SCAN": -9.2, "r²SCAN+rVV10": -9.3, "PBEsol": -8.6, "RPBE": -8.3}}, "activation energy at 400 °C, eV": {"r²SCAN": 0.6, "r²SCAN+rVV10": 0.61, "PBEsol": 0.47, "RPBE": 0.4}, "log₁₀ D₀ at 400 °C, with D₀ in m²/s": {"r²SCAN": -6.4, "r²SCAN+rVV10": -6.4, "PBEsol": -6.4, "RPBE": -6.4}}, "log₁₀ of the permeability, in atoms m⁻¹ s⁻¹": {"under He": {"100 °C": {"r²SCAN": -74.7, "r²SCAN+rVV10": -75.4, "PBEsol": -70.5, "RPBE": -71.5}, "400 °C": {"r²SCAN": -34.0, "r²SCAN+rVV10": -34.4, "PBEsol": -31.7, "RPBE": -32.2}, "800 °C": {"r²SCAN": -15.1, "r²SCAN+rVV10": -15.4, "PBEsol": -13.7, "RPBE": -14.0}}}}, "the lowest form, in r²SCAN": {"form": "The guest lies 0.98 Å from the nearest site, which is one of Si.", "guest's nearest atoms' distances, Å": {"Si": [1.53], "Ru": [1.84]}, "guest's Bader charge, e": -0.2, "guest's Bader volume, Å³": 3.4, "quanta of the guest's vibrations, meV": [65, 65, 129], "relaxation volume, Å³": 9.7, "strain energy of the fixed cell, eV": 0.06, "atoms around the guest (x y z from it, Å)": "Si -0.89 -0.89 -0.89; Ru 1.06 1.06 1.06; Ru 0.94 -2.04 0.94; Ru -2.04 0.94 0.94; Ru 0.94 0.94 -2.04; Si -0.55 -0.55 2.37; Si -0.55 2.37 -0.55; Si 2.37 -0.55 -0.55; Ru -2.01 -2.01 0.84; Ru -2.01 0.84 -2.01; Ru 0.84 -2.01 -2.01; Si 2.37 2.37 -0.56; Si 2.37 -0.56 2.37; Si -0.56 2.37 2.37"}, "the highest saddle for travel in all three dimensions, in r²SCAN": {"on a hop in which": "the guest moves 1.39 Å", "form": "The guest lies 1.54 Å from the nearest site, which is one of Ru.", "guest's nearest atoms' distances, Å": {"Ru": [1.81, 1.81], "Si": [1.94, 2.29, 2.29]}, "guest's Bader charge, e": -0.14, "guest's Bader volume, Å³": 3.3, "quanta of the guest's vibrations across the path, meV": [70, 87], "relaxation volume, Å³": 11.7, "strain energy of the fixed cell, eV": 0.09, "atoms around the guest (x y z from it, Å)": "Ru 0.41 0.41 1.72; Ru 0.41 0.41 -1.72; Si -1.37 -1.37 0.00; Si -1.21 1.94 0.00; Si 1.94 -1.21 0.00; Si 1.85 1.85 0.00; Ru -2.52 0.33 -1.46; Ru 0.33 -2.52 -1.46; Ru -2.52 0.33 1.46; Ru 0.33 -2.52 1.46; Si -1.11 -1.11 2.95; Si -1.11 -1.11 -2.95"}, "path": {"about": "These hops can be repeated without end, with any steps between forms that differ by under 0.35 Å, which are taken to have no barrier and aren't listed. Energies here are r²SCAN's with the quicker settings, which can be 0.1 eV or more off, over form A, which is the lowest. A form with no energy wasn't fully relaxed in DFT, and its shape may be a learned potential's.", "forms": {"A": {"energy, eV": 0.0, "form": "The guest lies 0.98 Å from the nearest site, which is one of Si.", "guest's nearest atoms' distances, Å": {"Si": [1.53], "Ru": [1.84]}}, "B": {"energy, eV": 0.32, "form": "The guest lies 1.46 Å from the nearest site, which is one of Ru.", "guest's nearest atoms' distances, Å": {"Ru": [1.79, 1.79], "Si": [2.26, 2.26, 2.26, 2.26]}}}, "hops": [{"from": "A", "to": "B", "in which": "the guest moves 1.39 Å", "top, eV": 0.43}, {"from": "B", "to": "A", "in which": "the guest moves 1.39 Å", "top, eV": 0.43}]}, "notes_on_the_results": {"doubts": ["With the quicker settings, which chose the path, r²SCAN's barrier was 0.43 eV."]}, "run_times": ["a perfect crystal, relaxed in r²SCAN in VASP, 4 runs (2 atoms): 43 to 171 s each on 32 vCPUs (AMD EPYC, Intel Xeon).", "a perfect crystal, relaxed in PBEsol in VASP, 3 runs (2 atoms): 35 to 61 s each on 32 vCPUs (AMD EPYC, Intel Xeon).", "a perfect crystal, relaxed in RPBE in VASP, 3 runs (2 atoms): 33 to 104 s each on 32 vCPUs (AMD EPYC, Intel Xeon).", "a perfect crystal, relaxed in r²SCAN+rVV10 in VASP, 3 runs (2 atoms): 77 to 169 s each on 32 vCPUs (AMD EPYC, Intel Xeon).", "a reference gas, relaxed in r²SCAN in VASP, with its vibrations (1 atoms): 48 s on 16 vCPUs (AMD EPYC).", "a reference gas, relaxed in PBEsol in VASP, with its vibrations (1 atoms): 33 s on 16 vCPUs (AMD EPYC).", "a reference gas, relaxed in RPBE in VASP, with its vibrations (1 atoms): 43 s on 16 vCPUs (AMD EPYC).", "a reference gas, relaxed in r²SCAN+rVV10 in VASP, with its vibrations (1 atoms): 65 s on 16 vCPUs (AMD EPYC).", "single points in r²SCAN and r²SCAN+rVV10 in VASP, with Bader charges by critic2, and r²SCAN's levels on the fine mesh, 3 runs (108 to 109 atoms): 2,123 to 3,813 s each on 32 vCPUs (AMD EPYC, Intel Xeon).", "a PBEsol single point in VASP, on the coarse mesh, 3 runs (108 to 109 atoms): 540 to 766 s each on 16 vCPUs (AMD EPYC, Intel Xeon).", "a RPBE single point in VASP, on the coarse mesh, 3 runs (108 to 109 atoms): 714 to 893 s each on 16 vCPUs (AMD EPYC).", "a search for forms and paths with the learned potential PET-MAD-S 1.6, which only proposes structures (109 atoms): 607 s on 8 vCPUs (AMD EPYC).", "a search for forms and paths with the learned potential PET-OMAD-S 1.0, which only proposes structures (109 atoms): 687 s on 8 vCPUs (AMD EPYC).", "the choice of the next runs, with any further paths from the learned potential PET-MAD-S 1.6, 7 runs: 2 to 73 s each on 4 vCPUs (AMD EPYC, Intel Xeon).", "a r²SCAN single point in VASP, to screen a proposed structure, 10 runs (109 atoms): 394 to 803 s each on 16 vCPUs (AMD EPYC, Intel Xeon).", "a r²SCAN relaxation in VASP, with the guest's force constants, 3 runs (109 atoms): 1,256 to 3,083 s each on 32 vCPUs (AMD EPYC, Intel Xeon).", "a r²SCAN search for a saddle in VASP, with the guest's force constants and a descent to its ends, 3 runs (109 atoms): 968 to 2,714 s each on 32 vCPUs (AMD EPYC, Intel Xeon).", "PBEsol single points in VASP, with and without spin, 2 runs (109 atoms): 1,081 to 1,562 s each on 16 vCPUs (AMD EPYC)."]}